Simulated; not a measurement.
{"formula": "K2RuTe3O12", "space_group": "R-3m", "property": "Bader charges", "method": {"name": "r²SCAN, with Bader's analysis of the density", "program": "our DFT code", "known_error": "In our tests on over 100 crystals, our DFT code's and VASP's mean charges of an element differed by 0.01 e in the median, and by about 0.3 e at most, in perchlorates, where our DFT code's match a calculation with all the electrons."}, "notes": ["Sites are numbered by element in the order of the structure's list, and are given only where an element's atoms differ by 0.05 e or more.", "A Bader charge is not an oxidation state: in a salt it's usually smaller, and in an alloy it also counts how the atoms share the space.", "Our own script averages the atoms' charges, and gives any maximum of the density on a bond between two like atoms of a non-metal or metalloid to those atoms.", "The values leave out spin–orbit coupling.", "The remaining notes are on the crystal's structure and ground state.", "The magnetic orders were compared without spin–orbit coupling, which is strong on Ru, and can change which is lowest.", "r²SCAN can choose the wrong magnetic order, or give one to a crystal that really has none."], "caution": "The crystal's structure or ground state is in some doubt; see the notes after the results.", "structure": {"cell": {"a": 7.216, "c": 17.121}, "sites": [["K", "6c", 0, 0, 0.3699], ["Ru", "3a", 0, 0, 0], ["Te", "9d", 0.5, 0, 0.5], ["O", "18h", 0.1312, 0.8688, 0.1903], ["O", "18h", 0.1356, 0.8644, 0.9414]], "relaxed_in": "r²SCAN", "starting_structure": "a guess, made by putting other elements into another crystal's structure, and relaxing or resizing it with learned potentials"}, "values": {"mean_charges_e": {"K": 0.92, "Ru": 2.0, "Te": 3.45, "O": -1.18}, "charges_of_unlike_sites_e": {"O1": -1.25, "O2": -1.12}, "mean_basin_volumes_Å3": {"K": 22.5, "Ru": 10.6, "Te": 8.5, "O": 14.6}}, "ground_state": {"method": "r²SCAN", "program": "our DFT code", "energy_above_hull_meV_per_atom": 0, "magnetic_order": "antiferromagnetic"}, "notes_on_the_results": {"notes": ["The remaining notes are on the crystal's structure and ground state.", "Without a U, the gap in r²SCAN of a compound with moments on an open d shell can be several times too narrow."]}, "run_times": {"this_property": ["Our DFT code, r²SCAN single point with Bader charges (36 atoms, 98 k-points, spin-polarised): 18 s on 16 vCPUs (AMD EPYC)."]}}